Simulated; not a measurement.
{"series": "Vacancies, alone or with a guest, diffusing along the (100) twin boundary of ZrO2 (monoclinic)", "what_changes": "the moving element or its charge", "about": "These values are gathered from the members' own records, and the series may have further members that aren't given here. A pair of members is compared in the methods that have both. The methods disagree on it if two put it in opposite orders, each by more than any stated margin, and it's otherwise too close to tell if one is within that margin. Signs are counted likewise. A percentage is null where the mean size is within the margin. Agreement between methods doesn't show that they're right.", "quantities": [{"quantity": "migration barrier in the easiest direction, in eV", "methods_and_checks": ["r²SCAN forms and saddles in the DFT code, from a learned potential's search, with the other methods as single points on those structures, scaled to their own lattices. They're at 0 K, with one defect in a small periodic cell. Each migration barrier counts from the lowest state in its own cell, so a boundary that binds the mover can have a higher one than the crystal and still carry more. A migration barrier leaves out the cost of forming the defect. A charged cell has no correction for its images. No antisites were sought. DD-PBE0 is a dielectric-dependent hybrid, whose share of exact exchange, 0.206, is one over r²SCAN's electronic permittivity of the host. This sort missed its lab check, of migration barriers in oxides. The mean error of r²SCAN was 2.69 eV for 6 measured activation energies, none in HfO₂ (75% of their size, with all of ours too low). Differences between movers in one oxide were off by 2.33 eV, or 166% of their measured size. A measured one can include the cost of forming the defect, which a migration barrier doesn't."], "members": [{"member": "the O vacancy, at charge +2", "r²SCAN": 0.69, "HSE06": 0.75, "DD-PBE0": 0.74, "PBEsol": 0.69}, {"member": "the O vacancy, at charge 0", "note": "For the O vacancy, at the boundary: the final single point at its highest point along [001] is magnetic, which lowers it by 0.12 eV in r²SCAN, 0.15 eV in HSE06 and 0.15 eV in DD-PBE0, and it wasn't relaxed in that state.", "r²SCAN": 1.4, "HSE06": 1.58, "DD-PBE0": 1.56, "PBEsol": 1.27}], "agreement": {"margin": 0.05, "all methods": {"on_each_member's_sign": {"agree": 2, "disagree": 0}, "on_each_pair's_order": {"agree": 1, "disagree": 0}}, "HSE06 against r²SCAN": {"on_each_member's_sign": {"agree": 2, "disagree": 0}, "on_each_pair's_order": {"agree": 1, "disagree": 0}, "mean_difference": 0.12, "mean_absolute_difference_as_percent_of_the_mean_size": 11.5, "mean_absolute_difference_in_changes_between_members_as_percent_of_their_mean_size": 16.9}, "DD-PBE0 against r²SCAN": {"on_each_member's_sign": {"agree": 2, "disagree": 0}, "on_each_pair's_order": {"agree": 1, "disagree": 0}, "mean_difference": 0.105, "mean_absolute_difference_as_percent_of_the_mean_size": 10.0, "mean_absolute_difference_in_changes_between_members_as_percent_of_their_mean_size": 15.5}, "PBEsol against r²SCAN": {"on_each_member's_sign": {"agree": 2, "disagree": 0}, "on_each_pair's_order": {"agree": 1, "disagree": 0}, "mean_difference": -0.065, "mean_absolute_difference_as_percent_of_the_mean_size": 6.2, "mean_absolute_difference_in_changes_between_members_as_percent_of_their_mean_size": 18.3}}}, {"quantity": "migration barrier in the easiest direction less the perfect crystal's, in eV", "methods_and_checks": ["r²SCAN forms and saddles in the DFT code, from a learned potential's search, with the other methods as single points on those structures, scaled to their own lattices. They're at 0 K, with one defect in a small periodic cell. Each migration barrier counts from the lowest state in its own cell, so a boundary that binds the mover can have a higher one than the crystal and still carry more. A migration barrier leaves out the cost of forming the defect. A charged cell has no correction for its images. No antisites were sought. DD-PBE0 is a dielectric-dependent hybrid, whose share of exact exchange, 0.206, is one over r²SCAN's electronic permittivity of the host. This sort missed its lab check, of migration barriers in oxides. The mean error of r²SCAN was 2.69 eV for 6 measured activation energies, none in HfO₂ (75% of their size, with all of ours too low). Differences between movers in one oxide were off by 2.33 eV, or 166% of their measured size. A measured one can include the cost of forming the defect, which a migration barrier doesn't."], "members": [{"member": "the O vacancy, at charge +2", "r²SCAN": -0.01, "HSE06": 0.0, "DD-PBE0": 0.0, "PBEsol": 0.01}, {"member": "the O vacancy, at charge 0", "note": "For the O vacancy, at the boundary: the final single point at its highest point along [001] is magnetic, which lowers it by 0.12 eV in r²SCAN, 0.15 eV in HSE06 and 0.15 eV in DD-PBE0, and it wasn't relaxed in that state. For the O vacancy, in the perfect crystal: the final single point at its highest point in any direction is magnetic, which lowers it by 0.13 eV in r²SCAN, 0.13 eV in HSE06 and 0.14 eV in DD-PBE0, and it wasn't relaxed in that state.", "r²SCAN": -0.16, "HSE06": -0.15, "DD-PBE0": -0.15, "PBEsol": -0.15}], "agreement": {"margin": 0.05, "all methods": {"on_each_member's_sign": {"agree": 1, "disagree": 0, "too_close_to_tell": 1}, "on_each_pair's_order": {"agree": 1, "disagree": 0}}, "HSE06 against r²SCAN": {"on_each_member's_sign": {"agree": 1, "disagree": 0, "too_close_to_tell": 1}, "on_each_pair's_order": {"agree": 1, "disagree": 0}, "mean_difference": 0.01, "mean_absolute_difference_as_percent_of_the_mean_size": 11.8, "mean_absolute_difference_in_changes_between_members_as_percent_of_their_mean_size": 0.0}, "DD-PBE0 against r²SCAN": {"on_each_member's_sign": {"agree": 1, "disagree": 0, "too_close_to_tell": 1}, "on_each_pair's_order": {"agree": 1, "disagree": 0}, "mean_difference": 0.01, "mean_absolute_difference_as_percent_of_the_mean_size": 11.8, "mean_absolute_difference_in_changes_between_members_as_percent_of_their_mean_size": 0.0}, "PBEsol against r²SCAN": {"on_each_member's_sign": {"agree": 1, "disagree": 0, "too_close_to_tell": 1}, "on_each_pair's_order": {"agree": 1, "disagree": 0}, "mean_difference": 0.015, "mean_absolute_difference_as_percent_of_the_mean_size": 17.6, "mean_absolute_difference_in_changes_between_members_as_percent_of_their_mean_size": 6.7}}}]}